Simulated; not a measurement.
{"series": "Bi clusters on Mo(110)", "what_changes": "the number of atoms", "about": "These values are gathered from the members' own records, and the series may have further members that aren't given here. A pair of members is compared in the methods that have both. The methods disagree on it if two put it in opposite orders, each by more than any stated margin, and it's otherwise too close to tell if one is within that margin. Signs are counted likewise. A percentage is null where the mean size is within the margin. Agreement between methods doesn't show that they're right.", "quantities": [{"quantity": "binding of the last atom, against a lone adatom, in eV", "methods_and_checks": ["Slab DFT in our DFT code, on the lowest flat and heaped clusters that a search with learned potentials and DFT found. Each semilocal method relaxed those, and any hybrid's or VASP's values are single points. A positive binding is a gain. One that breaks or much stretches a bond of the slab counts as reacted, and is used only where no other was found, or where most clusters react. A cluster is heaped if an atom sits on top of others, or stands over 1.2 Å above one and clearly further from the slab, so an upright one counts. Any other is called flat, and can be tilted, puckered or even three-dimensional. Either may be a saddle. This method missed our own marks against measurements. In r²SCAN+rVV10, dimers' binding on metals had a median error of 47% (0.09 eV; always guessing the measured median gives 34%), too strong in 6 of 14, with the right sign in 10 of 11 changes over 0.1 eV. Lone atoms' binding, nearly all on metals, had a median error of 26% (0.53 eV; always guessing the measured median gives 15%), too strong in 21 of 26, with the right sign in 48 of 62 changes over 0.1 eV. Whether the flat cluster of six is the lower gave the observed wetting in 50 of 59 pairs, and wrongly said 'wets' in 9 and 'does not wet' in 0, while guessing that metals alone are wetted gets 50. No nitride, silica or passivated face was among these. The search can miss a form's lowest cluster, and the slab, its mesh or a sheet's cell can be too small. A search of twice the effort from another seed, on 25 random pairs whose surface mostly stays intact, ended over 0.1 eV lower for 8 of 129 structures and as much higher for 1 (by at most 1.2 eV, or 11% of that one's binding against free atoms). It found 6 forms that the first hadn't, and missed 3. With a denser mesh (and a metal one layer thicker) or a wider sheet, the binding per atom of 12 clusters of four against free atoms moved by at most 0.09 eV (2%). Heaped less flat moved by at most 0.11 eV (10% of its mean size), but for one case whose new search missed the lowest heap, by 2.0 eV."], "members": [{"member": "2 atoms", "r²SCAN+rVV10": -0.14, "RPBE": -0.14, "PBEsol": -0.08}, {"member": "3 atoms", "r²SCAN+rVV10": -0.21, "RPBE": -0.23, "PBEsol": -0.16}, {"member": "4 atoms", "note": "Its own record lists doubts.", "r²SCAN+rVV10": -0.19, "RPBE": -0.21, "PBEsol": -0.19}, {"member": "5 atoms", "note": "Its own record lists doubts.", "r²SCAN+rVV10": -0.07, "RPBE": -0.11, "PBEsol": -0.03}, {"member": "6 atoms", "note": "Its own record lists doubts.", "r²SCAN+rVV10": 0.16, "RPBE": 0.08, "PBEsol": 0.14}], "agreement": {"margin": 0.05, "all methods": {"on_each_member's_sign": {"agree": 4, "disagree": 0, "too_close_to_tell": 1}, "on_each_pair's_order": {"agree": 7, "disagree": 0, "too_close_to_tell": 3}}, "RPBE against r²SCAN+rVV10": {"on_each_member's_sign": {"agree": 5, "disagree": 0}, "on_each_pair's_order": {"agree": 7, "disagree": 0, "too_close_to_tell": 3}, "mean_difference": -0.032, "mean_absolute_difference_as_percent_of_the_mean_size": 20.8, "mean_absolute_difference_in_changes_between_members_as_percent_of_their_mean_size": 20.9}, "PBEsol against r²SCAN+rVV10": {"on_each_member's_sign": {"agree": 4, "disagree": 0, "too_close_to_tell": 1}, "on_each_pair's_order": {"agree": 7, "disagree": 0, "too_close_to_tell": 3}, "mean_difference": 0.026, "mean_absolute_difference_as_percent_of_the_mean_size": 22.1, "mean_absolute_difference_in_changes_between_members_as_percent_of_their_mean_size": 24.4}}}, {"quantity": "heaped less flat, for the whole cluster (positive if flat is lower), in eV", "methods_and_checks": ["Slab DFT in our DFT code, on the lowest flat and heaped clusters that a search with learned potentials and DFT found. Each semilocal method relaxed those, and any hybrid's or VASP's values are single points. A positive binding is a gain. One that breaks or much stretches a bond of the slab counts as reacted, and is used only where no other was found, or where most clusters react. A cluster is heaped if an atom sits on top of others, or stands over 1.2 Å above one and clearly further from the slab, so an upright one counts. Any other is called flat, and can be tilted, puckered or even three-dimensional. Either may be a saddle. This method missed our own marks against measurements. In r²SCAN+rVV10, dimers' binding on metals had a median error of 47% (0.09 eV; always guessing the measured median gives 34%), too strong in 6 of 14, with the right sign in 10 of 11 changes over 0.1 eV. Lone atoms' binding, nearly all on metals, had a median error of 26% (0.53 eV; always guessing the measured median gives 15%), too strong in 21 of 26, with the right sign in 48 of 62 changes over 0.1 eV. Whether the flat cluster of six is the lower gave the observed wetting in 50 of 59 pairs, and wrongly said 'wets' in 9 and 'does not wet' in 0, while guessing that metals alone are wetted gets 50. No nitride, silica or passivated face was among these. The search can miss a form's lowest cluster, and the slab, its mesh or a sheet's cell can be too small. A search of twice the effort from another seed, on 25 random pairs whose surface mostly stays intact, ended over 0.1 eV lower for 8 of 129 structures and as much higher for 1 (by at most 1.2 eV, or 11% of that one's binding against free atoms). It found 6 forms that the first hadn't, and missed 3. With a denser mesh (and a metal one layer thicker) or a wider sheet, the binding per atom of 12 clusters of four against free atoms moved by at most 0.09 eV (2%). Heaped less flat moved by at most 0.11 eV (10% of its mean size), but for one case whose new search missed the lowest heap, by 2.0 eV."], "members": [{"member": "3 atoms", "r²SCAN+rVV10": 3.21, "RPBE": 2.77, "PBEsol": 3.08}, {"member": "6 atoms", "note": "Its own record lists doubts.", "r²SCAN+rVV10": 4.9, "RPBE": 4.14, "PBEsol": 4.58}], "agreement": {"margin": 0.05, "all methods": {"on_each_member's_sign": {"agree": 2, "disagree": 0}, "on_each_pair's_order": {"agree": 1, "disagree": 0}}, "RPBE against r²SCAN+rVV10": {"on_each_member's_sign": {"agree": 2, "disagree": 0}, "on_each_pair's_order": {"agree": 1, "disagree": 0}, "mean_difference": -0.6, "mean_absolute_difference_as_percent_of_the_mean_size": 14.8, "mean_absolute_difference_in_changes_between_members_as_percent_of_their_mean_size": 18.9}, "PBEsol against r²SCAN+rVV10": {"on_each_member's_sign": {"agree": 2, "disagree": 0}, "on_each_pair's_order": {"agree": 1, "disagree": 0}, "mean_difference": -0.225, "mean_absolute_difference_as_percent_of_the_mean_size": 5.5, "mean_absolute_difference_in_changes_between_members_as_percent_of_their_mean_size": 11.2}}}]}